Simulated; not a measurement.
{"material": "R-3m Ge₄As₂Te₇(0001) on R-3c Cr₂O₃(0001)", "family": "junctions of semiconductors and insulators", "design": {"substrate": "Cr2O3", "film": "Ge4As2Te7", "fit": 1}, "method": "One abrupt interface between two stoichiometric slabs in vacuum, at 0 K, with the film strained to the substrate. Indices are on the axes of each space group's standard setting. Each crystal was relaxed beforehand in r²SCAN+rVV10 in VASP. The learned potential PET-MAD ranked its faces and endings, and with D3 chose the arrangement, and but for magnetic metals and some other magnets set the film's thinning and inner displacements and each slab's far face, which DFT holds as they are. r²SCAN+rVV10 in our DFT code (PAW, 480 eV, dipole correction) relaxed up to 6 Å on each side of the interface, and the same atoms of each slab alone, for up to three pairs of endings. The values are those of the pair with the highest work of separation less the cost of its two cuts, which is the potential's less what the bare slabs gain in DFT. Band edges are those of the unstrained bulk crystals in HSE06, plus any spin–orbit shift, lined up by the atoms' potentials in each slab's middle, and followed to the interface along any field there. The spin–orbit shifts of Ge₄As₂Te₇ are HSE06's own, on that build. They're how far the whole zone's edges move, against the mean potential, when the coupling is turned on. A bare slab's levels follow its field only until a band edge reaches the Fermi level, but the dipole follows it all the way, as the joined cell's levels do.", "check_against_measurements": {"summary": "The valence offsets were compared with published measurements on 103 pairs, whatever face was measured, and the conduction offsets on 40, many of them derived from measured gaps. They were 0.91 and 0.93 eV off (root mean square). Half of the valence offsets were within 0.38 eV, but 19 missed by over 1 eV, and the worst by 3.9 eV. Sorted afterwards, those with a face that is said to be made neutral by a partly filled plane, or with a warning of a field, did no better than predicting no change, and those with a gap of over 6 eV were about 1.2 eV off. The work and the dipole are unchecked. About a fifth of the library was added after this comparison: most of its magnets, ordered alloys and semimetals, every crystal of over 24 atoms, and those with Pr, Nd or a noble gas.", "properties": {"valence offset": {"bar": "missed, with a mean error in a change of 0.92 eV, against a bar of 0.35 and 1.76 for predicting no change", "least_change_taken_as_resolved": "0.95 eV"}, "conduction offset": {"bar": "missed, with a mean error in a change of 0.70 eV, against a bar of 0.35 and 1.42 for predicting no change", "least_change_taken_as_resolved": "0.95 eV"}}}, "known_limit": "Our DFT code often warns that a k-mesh, which is shifted off Γ, lacks the crystal's symmetry. For 107 bulk crystals with that warning, the HSE06 gaps were within 0.1 eV of VASP's. Its effect on the slabs is untested.", "warnings": ["HSE06 can miss a magnet's gap by over 1 eV. It makes those of iron(III)'s and chromium(III)'s oxides too wide, and those of manganese(II)'s compounds too narrow.", "Nothing tests how far the two crystals would react in time, or whether this interface could be grown. Other faces, endings or oxygen contents can give very different values."], "caution": "Some of these results are doubtful; see the notes after them.", "substrate": {"formula": "Cr2O3", "space_group": "R-3c", "lattice_lengths_A": [4.943, 4.943, 13.626], "face": "(0001)", "cells_in_the_ending": 1, "outer_planes_before_relaxing": "Cr, O₃ at 0.9 Å, Cr at 1.9 Å, Cr at 2.3 Å", "on_the_relaxed_bare_face": "each element's outermost atom lies at a depth of 0.0 Å for Cr and 0.4 Å for O", "space_group_note": "The group is that without the spins. The cell was relaxed in a magnetic order of lower symmetry.", "hse06_gap_eV": 4.53, "r2scan_rvv10_gap_without_spin_orbit_coupling_eV": 2.59, "spin_orbit_coupling_included": false, "bare_ionisation_energy_eV": 6.23, "bare_electron_affinity_eV": 1.7}, "film": {"formula": "Ge4As2Te7", "space_group": "R-3m", "lattice_lengths_A": [4.142, 4.142, 70.963], "face": "(0001)", "cells_in_the_ending": 1, "outer_planes_before_relaxing": "Te, As at 1.5 Å", "on_the_relaxed_bare_face": "each element's outermost atom lies at a depth of 0.0 Å for Te, 1.5 Å for As and 5.0 Å for Ge", "note": "The lattice lengths are the unstrained crystal's, and the bare levels the strained film's.", "hse06_gap_eV": 0.12, "r2scan_rvv10_gap_without_spin_orbit_coupling_eV": 0.11, "spin_orbit_coupling_included": true, "bare_ionisation_energy_eV": null, "bare_electron_affinity_eV": null}, "fit": "4 cells of Ge₄As₂Te₇(0001) on 3 of Cr₂O₃(0001), with [2-1-10] along [10-10], in 63.5 Å² and 172 atoms; the film is strained by +3.3% and +3.3% in the plane and −2.8% along its normal", "values": {"valence_offset_eV": 1.94, "conduction_offset_eV": -2.46, "work_of_separation_J_per_m2": 0.57, "shortest_distance_across_A": 2.72, "interface_dipole_eV": 0.38, "alignment": "straddling (type I), with the lower conduction edge in Ge₄As₂Te₇ and the higher valence edge in Ge₄As₂Te₇"}, "standard_errors": {}, "definitions": {"valence_offset_eV": "The film's valence edge less the substrate's.", "conduction_offset_eV": "The film's conduction edge less the substrate's.", "work_of_separation_J_per_m2": "The energy to part the interface into two relaxed slabs, with the film still strained.", "shortest_distance_across_A": "The shortest distance between an atom of the substrate and one of the film.", "interface_dipole_eV": "How far joining raises the film's levels against the substrate's, from where a common vacuum level puts them."}, "search": ["the learned potential PET-MAD, with D3's dispersion, relaxed 32 placings, and has a work of separation of 0.49 J/m² for this one", "Cr₂O₃ ends, before relaxing and in one cell of its face, in Cr, O₃ at 0.9 Å, Cr at 1.9 Å, Cr at 2.3 Å", "Ge₄As₂Te₇ ends, before relaxing and in one cell of its face, in Te, As at 1.5 Å", "the potential has no spin, and was given Ga in place of Cr"], "other_endings": [], "bonding": "shortest distance across 2.72 Å (Te–Cr, the film's atom first); contacts within 1.17 times their covalent radii and 0.7 Å of both atoms' shortest: Te–Cr 4.7 per nm² at 2.72–2.83 Å", "magnetism": ["bulk Cr₂O₃ is antiferromagnetic, with 2.8 µB on Cr, which came lowest from 10 collinear starts in VASP's r²SCAN before it was relaxed, by 23 meV for each magnetic atom; longer and non-collinear orders weren't tried, and the real crystal's may differ", "in our DFT code's spheres, which differ from VASP's, its magnetic atoms nearest the interface have 1.8 to 2.1 µB on Cr, against 2.1 µB on Cr at the bare face; inside the slab they have 2.3 to 2.4 µB on Cr", "Cr₂O₃'s cells are counted as magnetic ones, and its slab's moments needn't cancel", "with spins started as in the bulk, the joined cell has 0.2 µB, and its parts 0.0"], "moments_of_the_structures_atoms_bohr_magnetons": [2.08, -0.05, -0.05, -0.05, -2.23, 2.36, 0.0, 0.0, 0.0, -2.3, 2.3, 0.0, 0.0, 0.0, -2.33, 2.36, 0.0, 0.0, 0.0, -2.34, 2.34, 0.0, 0.0, 0.0, -2.34, 2.34, 0.0, 0.0, 0.0, -2.32, 2.34, 0.0, 0.0, 0.0, -2.36, 2.24, 0.01, 0.0, 0.01, -1.8, 2.08, -0.05, -0.05, -0.05, -2.23, 2.36, 0.0, 0.0, 0.0, -2.3, 2.3, 0.0, 0.0, 0.0, -2.33, 2.36, 0.0, 0.0, 0.0, -2.34, 2.34, 0.0, 0.0, 0.0, -2.34, 2.34, 0.0, 0.0, 0.0, -2.32, 2.35, 0.0, 0.0, 0.01, -2.35, 2.25, 0.01, -0.0, 0.01, -2.04, 2.08, -0.05, -0.05, -0.05, -2.23, 2.36, 0.0, 0.0, 0.0, -2.3, 2.3, 0.0, 0.0, 0.0, -2.33, 2.36, 0.0, 0.0, 0.0, -2.34, 2.34, 0.0, 0.0, 0.0, -2.34, 2.34, 0.0, 0.0, 0.0, -2.32, 2.34, 0.01, 0.0, 0.0, -2.36, 2.24, 0.01, 0.02, 0.02, -2.06, -0.0, -0.0, -0.0, -0.0, -0.0, -0.0, -0.0, -0.01, -0.0, -0.06, -0.02, -0.03, 0.02, -0.0, -0.0, -0.0, -0.0, -0.0, -0.0, -0.0, -0.01, -0.01, -0.01, -0.01, -0.08, 0.01, -0.0, -0.0, -0.0, -0.0, -0.0, -0.0, -0.0, -0.01, -0.01, -0.02, -0.01, -0.02, 0.05, -0.0, -0.0, -0.0, -0.0, -0.0, -0.0, -0.0, -0.01, -0.0, -0.02, -0.01, -0.15, 0.02], "structure": {"cell_A": [[0.0, 8.562, 0.0], [-7.415, -4.281, 0.0], [0.0, 0.0, 53.76]], "symbols": "Cr O O O Cr Cr O O O Cr Cr O O O Cr Cr O O O Cr Cr O O O Cr Cr O O O Cr Cr O O O Cr Cr O O O Cr Cr O O O Cr Cr O O O Cr Cr O O O Cr Cr O O O Cr Cr O O O Cr Cr O O O Cr Cr O O O Cr Cr O O O Cr Cr O O O Cr Cr O O O Cr Cr O O O Cr Cr O O O Cr Cr O O O Cr Cr O O O Cr Cr O O O Cr Cr O O O Cr Te As Te Ge Te Ge Te Ge Te Ge Te As Te Te As Te Ge Te Ge Te Ge Te Ge Te As Te Te As Te Ge Te Ge Te Ge Te Ge Te As Te Te As Te Ge Te Ge Te Ge Te Ge Te As Te", "substrate_atoms": 120, "positions_from_the_learned_potential_A": [[-4.94, 2.85, 7.29], [-3.18, 2.92, 7.45], [-0.83, 1.3, 7.45], [-5.88, 4.35, 7.45], [-2.47, 1.43, 8.36], [-2.47, 4.28, 8.7], [-1.71, 2.75, 9.7], [-1.7, 0.11, 9.7], [-4.0, 1.42, 9.7], [-4.94, 2.85, 10.55], [-2.47, 1.43, 11.13], [-5.7, 1.54, 11.97], [-5.7, 4.17, 11.97], [-3.42, 2.85, 11.97], [-2.47, 4.28, 12.92], [-4.94, 2.85, 13.3], [-4.18, 1.32, 14.24], [-1.71, 2.96, 14.24], [-3.99, 4.28, 14.24], [-2.47, 1.43, 15.19], [-2.47, 4.28, 15.57], [-3.23, 0.11, 16.51], [-3.23, 2.74, 16.51], [-0.95, 1.43, 16.51], [-4.94, 2.85, 17.46], [-2.47, 1.43, 17.84], [-4.18, 4.17, 18.79], [-4.18, 1.54, 18.79], [-6.46, 2.85, 18.79], [-2.48, 4.28, 19.62], [-4.94, 2.84, 20.22], [-3.22, 2.95, 21.04], [-0.77, 1.32, 21.05], [-5.9, 4.28, 21.03], [-2.47, 1.43, 22.05], [-2.47, 4.3, 22.39], [-1.79, 2.81, 23.31], [-1.61, 0.15, 23.32], [-4.01, 1.33, 23.31], [-4.9, 2.84, 23.65], [-0.0, 2.85, 7.29], [-5.66, -1.37, 7.45], [-3.3, 5.58, 7.45], [-0.94, 4.35, 7.45], [-4.94, -2.85, 8.36], [-4.94, 0.0, 8.7], [-4.18, -1.53, 9.7], [-4.17, 4.39, 9.7], [-6.47, -2.86, 9.7], [-0.0, 2.85, 10.55], [-4.94, -2.85, 11.13], [-0.76, 1.54, 11.97], [-0.76, 4.17, 11.97], [-5.89, -1.43, 11.97], [-4.94, -0.0, 12.92], [-0.0, 2.85, 13.3], [-6.65, -2.96, 14.24], [-4.18, -1.32, 14.24], [-6.46, -0.0, 14.24], [-4.94, 5.71, 15.19], [-4.94, -0.0, 15.57], [-5.7, 4.39, 16.51], [-5.7, -1.54, 16.51], [-3.42, 5.71, 16.51], [-0.0, 2.85, 17.46], [-4.94, 5.71, 17.84], [-6.65, -0.11, 18.79], [-6.65, -2.74, 18.79], [-1.52, 2.85, 18.79], [-4.94, -0.0, 19.62], [-0.01, 2.86, 20.22], [-5.7, -1.32, 21.04], [-3.23, 5.6, 21.04], [-0.94, 4.3, 21.07], [-4.95, 5.7, 22.02], [-4.97, -0.01, 22.39], [-4.23, -1.5, 23.26], [-4.13, 4.41, 23.25], [-6.47, -2.92, 23.27], [-0.03, 2.82, 23.62], [-2.47, -1.43, 7.29], [-0.71, 7.2, 7.45], [-5.77, 1.3, 7.45], [-3.41, 0.07, 7.45], [-0.0, 5.71, 8.36], [-0.0, 0.0, 8.7], [-6.66, 2.75, 9.7], [-6.65, 0.11, 9.7], [-1.53, 5.7, 9.7], [-2.47, -1.43, 10.55], [-0.0, 5.71, 11.13], [-3.23, 5.82, 11.97], [-3.23, -0.11, 11.97], [-0.95, 7.13, 11.97], [-0.0, 8.56, 12.92], [-2.47, 7.13, 13.3], [-1.71, 5.6, 14.24], [-6.65, 2.96, 14.24], [-1.52, -0.0, 14.24], [-0.0, 5.71, 15.19], [-0.0, 8.56, 15.57], [-0.76, 4.39, 16.51], [-0.76, 7.02, 16.51], [-5.89, 1.43, 16.51], [-2.47, 7.13, 17.46], [-0.0, 5.71, 17.84], [-1.71, -0.11, 18.79], [-1.71, 5.82, 18.79], [-3.99, -1.43, 18.79], [-7.41, -4.28, 19.62], [-2.46, -1.42, 20.21], [-0.75, 7.23, 21.08], [-5.72, 1.31, 21.07], [-3.41, 0.01, 21.05], [-7.41, 1.43, 22.08], [-7.4, 4.26, 22.39], [-6.67, 2.79, 23.34], [-6.6, 0.1, 23.35], [-1.55, 5.66, 23.36], [-2.48, -1.39, 23.6], [-3.83, 3.54, 46.47], [-1.52, 7.56, 45.0], [-6.29, 3.57, 43.15], [-0.22, 5.53, 41.55], [-1.31, -0.67, 39.75], [-6.4, 3.41, 38.1], [-0.08, 5.75, 36.35], [-1.46, 7.69, 34.66], [-6.25, 3.6, 32.97], [-0.24, 1.28, 31.23], [-1.38, -0.78, 29.6], [-6.15, 3.18, 27.81], [-3.59, -0.72, 26.19], [-0.13, 1.4, 46.47], [-5.23, 1.14, 45.0], [-2.58, 1.43, 43.15], [-3.93, -0.9, 41.55], [-5.02, 1.47, 39.75], [-2.69, 1.27, 38.1], [-3.79, -0.68, 36.35], [-5.17, 1.27, 34.66], [-2.55, 1.46, 32.97], [-3.95, 3.42, 31.23], [-5.04, 1.44, 29.61], [-2.59, 1.36, 27.57], [-0.11, 5.71, 26.28], [-3.83, -0.74, 46.47], [-1.52, 3.28, 45.0], [-6.29, -0.71, 43.15], [-0.22, 1.24, 41.55], [-1.31, 3.61, 39.75], [-6.4, -0.87, 38.1], [-0.08, 1.47, 36.35], [-1.46, 3.41, 34.66], [-6.25, -0.68, 32.97], [-0.24, 5.56, 31.23], [-1.32, 3.55, 29.61], [-6.67, -0.8, 27.86], [-3.95, 3.34, 26.26], [-0.13, 5.68, 46.47], [-5.23, 5.42, 45.0], [-2.58, 5.71, 43.15], [-3.93, 3.38, 41.55], [-5.02, -2.81, 39.75], [-2.69, 5.55, 38.1], [-3.79, 3.61, 36.35], [-5.17, 5.55, 34.66], [-2.55, 5.75, 32.97], [-3.95, -0.86, 31.23], [-5.05, -2.8, 29.6], [-2.46, 5.99, 27.74], [-0.2, 1.62, 26.24]], "relaxed_positions_A": [[-4.94, 2.85, 7.29], [-3.18, 2.92, 7.45], [-0.83, 1.3, 7.45], [-5.88, 4.35, 7.45], [-2.47, 1.43, 8.36], [-2.47, 4.28, 8.7], [-1.71, 2.75, 9.7], [-1.7, 0.11, 9.7], [-4.0, 1.42, 9.7], [-4.94, 2.85, 10.55], [-2.47, 1.43, 11.13], [-5.7, 1.54, 11.97], [-5.7, 4.17, 11.97], [-3.42, 2.85, 11.97], [-2.47, 4.28, 12.92], [-4.94, 2.85, 13.3], [-4.18, 1.32, 14.24], [-1.71, 2.96, 14.24], [-3.99, 4.28, 14.24], [-2.47, 1.43, 15.19], [-2.47, 4.28, 15.57], [-3.23, 0.11, 16.51], [-3.23, 2.74, 16.51], [-0.95, 1.43, 16.51], [-4.94, 2.85, 17.46], [-2.47, 1.43, 17.84], [-4.18, 4.17, 18.79], [-4.18, 1.54, 18.79], [-6.46, 2.85, 18.79], [-2.47, 4.28, 19.73], [-4.94, 2.85, 20.1], [-3.22, 2.93, 21.05], [-0.78, 1.32, 21.05], [-5.87, 4.3, 21.03], [-2.46, 1.43, 22.11], [-2.46, 4.29, 22.29], [-1.7, 2.82, 23.29], [-1.64, 0.08, 23.31], [-4.05, 1.4, 23.3], [-4.91, 2.86, 23.82], [-0.0, 2.85, 7.29], [-5.66, -1.37, 7.45], [-3.3, 5.58, 7.45], [-0.94, 4.35, 7.45], [-4.94, -2.85, 8.36], [-4.94, 0.0, 8.7], [-4.18, -1.53, 9.7], [-4.17, 4.39, 9.7], [-6.47, -2.86, 9.7], [-0.0, 2.85, 10.55], [-4.94, -2.85, 11.13], [-0.76, 1.54, 11.97], [-0.76, 4.17, 11.97], [-5.89, -1.43, 11.97], [-4.94, 0.0, 12.92], [0.0, 2.85, 13.3], [-6.65, -2.96, 14.24], [-4.18, -1.32, 14.24], [-6.46, 0.0, 14.24], [-4.94, 5.71, 15.19], [-4.94, 0.0, 15.57], [-5.7, 4.39, 16.51], [-5.7, -1.54, 16.51], [-3.42, 5.71, 16.51], [0.0, 2.85, 17.46], [-4.94, 5.71, 17.84], [-6.65, -0.11, 18.79], [-6.65, -2.74, 18.79], [-1.52, 2.85, 18.79], [-4.94, 0.0, 19.73], [0.0, 2.85, 20.1], [-5.69, -1.34, 21.03], [-3.25, 5.6, 21.03], [-0.92, 4.31, 21.04], [-4.94, 5.71, 22.06], [-4.94, -0.01, 22.3], [-4.17, -1.5, 23.26], [-4.13, 4.35, 23.25], [-6.5, -2.88, 23.27], [0.01, 2.83, 23.86], [-2.47, -1.43, 7.29], [-0.71, 7.2, 7.45], [-5.77, 1.3, 7.45], [-3.41, 0.07, 7.45], [-0.0, 5.71, 8.36], [-0.0, 0.0, 8.7], [-6.66, 2.75, 9.7], [-6.65, 0.11, 9.7], [-1.53, 5.7, 9.7], [-2.47, -1.43, 10.55], [-0.0, 5.71, 11.13], [-3.23, 5.82, 11.97], [-3.23, -0.11, 11.97], [-0.95, 7.13, 11.97], [0.0, 8.56, 12.92], [-2.47, 7.13, 13.3], [-1.71, 5.6, 14.24], [-6.65, 2.96, 14.24], [-1.52, 0.0, 14.24], [0.0, 5.71, 15.19], [0.0, 8.56, 15.57], [-0.76, 4.39, 16.51], [-0.76, 7.02, 16.51], [-5.89, 1.43, 16.51], [-2.47, 7.13, 17.46], [0.0, 5.71, 17.84], [-1.71, -0.11, 18.79], [-1.71, 5.82, 18.79], [-3.99, -1.43, 18.79], [-7.42, -4.28, 19.73], [-2.47, -1.42, 20.1], [-0.75, 7.22, 21.05], [-5.72, 1.33, 21.05], [-3.4, 0.02, 21.05], [-7.41, 1.42, 22.09], [-7.4, 4.28, 22.31], [-6.61, 2.8, 23.3], [-6.61, 0.06, 23.28], [-1.57, 5.7, 23.27], [-2.48, -1.42, 23.87], [-3.87, 3.55, 46.57], [-1.55, 7.57, 45.1], [-6.32, 3.57, 43.24], [-0.26, 5.53, 41.64], [-1.35, -0.66, 39.85], [-6.43, 3.41, 38.2], [-0.11, 5.75, 36.45], [-1.49, 7.7, 34.76], [-6.29, 3.61, 33.07], [-0.27, 1.28, 31.33], [-1.36, -0.74, 29.65], [-6.3, 3.24, 27.94], [-3.68, -0.68, 26.3], [-0.16, 1.41, 46.57], [-5.26, 1.15, 45.1], [-2.61, 1.43, 43.24], [-3.97, -0.89, 41.64], [-5.06, 1.48, 39.85], [-2.72, 1.27, 38.2], [-3.82, -0.67, 36.45], [-5.2, 1.27, 34.76], [-2.58, 1.47, 33.07], [-3.98, 3.42, 31.33], [-5.07, 1.46, 29.66], [-2.65, 1.36, 27.72], [-0.17, 5.79, 26.35], [-3.87, -0.74, 46.57], [-1.55, 3.29, 45.1], [-6.32, -0.71, 43.24], [-0.26, 1.25, 41.64], [-1.35, 3.62, 39.85], [-6.43, -0.87, 38.2], [-0.11, 1.47, 36.45], [-1.49, 3.41, 34.76], [-6.29, -0.67, 33.07], [-0.27, 5.56, 31.33], [-1.36, 3.56, 29.66], [-6.61, -0.92, 28.03], [-3.94, 3.39, 26.31], [-0.16, 5.69, 46.57], [-5.26, 5.43, 45.1], [-2.61, 5.71, 43.24], [-3.97, 3.39, 41.64], [-5.06, -2.8, 39.85], [-2.72, 5.55, 38.2], [-3.82, 3.61, 36.45], [-5.2, 5.56, 34.76], [-2.58, 5.75, 33.07], [-3.98, -0.86, 31.33], [-5.1, -2.77, 29.64], [-2.52, 5.92, 27.78], [-0.21, 1.51, 26.36]], "largest_force_eV_per_A": 0.078}, "notes_on_the_results": {"warnings": ["Spin–orbit coupling may close or invert Ge₄As₂Te₇'s gap, so its edges may be out by a few tenths of an eV.", "The joined cell has next to no gap in r²SCAN, so the offsets depend on how the states there are filled.", "The comparison with measurements had no search of the whole zone, and took every spin–orbit shift from r²SCAN, so it doesn't test how the edges of Ge₄As₂Te₇ are found here."], "why_null": "Values of bare_ionisation_energy_eV and bare_electron_affinity_eV that aren't known to be sound are left out."}, "run_times": ["structure search with the learned potential PET-MAD and D3 (172 atoms): 337 s on 16 vCPUs (AMD EPYC).", "r²SCAN+rVV10 potentials and edges of a bulk crystal in our DFT code, 2 runs (10 to 13 atoms): 8 to 21 s each on 16 vCPUs (AMD EPYC).", "HSE06 band edges of a bulk crystal in our DFT code, 2 runs (10 to 13 atoms): 43 s each on 16 vCPUs (AMD EPYC, Intel Xeon).", "r²SCAN+rVV10 relaxation of a slab in our DFT code, 3 runs (52 to 172 atoms): 101 to 1,913 s each on 16 vCPUs (AMD EPYC, Intel Xeon).", "r²SCAN+rVV10 single point of a slab in our DFT code (172 atoms): 497 s on 60 vCPUs (Intel Xeon).", "r²SCAN+rVV10 single point of a slab in our DFT code, 2 runs (52 to 120 atoms): 65 to 476 s each on 16 vCPUs (AMD EPYC, Intel Xeon).", "HSE06 band edges of Cr₂O₃, at listed points and over the zone, in our DFT code (10 atoms): 28 s on 16 vCPUs (AMD EPYC).", "HSE06 band edges of Ge₄As₂Te₇, at listed points and over the zone, in our DFT code (13 atoms): 103 s on 16 vCPUs (AMD EPYC).", "HSE06 band edges of Ge₄As₂Te₇ over the zone, without and with spin–orbit coupling, each started from r²SCAN, in our DFT code (13 atoms): 436 s on 16 vCPUs (Intel Xeon)."]}